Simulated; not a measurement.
{"title": "Ordered monolayers of R–SiMe₂(NMe₂) (R = ethyl) on α-cristobalite SiO₂(101) with 4.9 single silanols per nm²", "method": "Plane-wave PAW DFT in VASP 6.6.1, at 0 K with no vibrations. rev-vdW-DF2 relaxed the structures, and r²SCAN+rVV10, optB88-vdW and BEEF-vdW are single points on those. The three vdW-DFs use VASP's recommended PAW datasets at 500 eV, and r²SCAN+rVV10 harder ones at 600 eV. The single points have real-space projectors, a dipole correction and on a metal a finer mesh of k-points than the relaxations. Smearing is Gaussian, of 0.15 eV on a metal and otherwise 0.03, and energies are extrapolated to none. At each density, rigid molecules with extended chains were packed from random starts, the learned potential PET-MAD-S with D3 relaxed and varied the best of those, and DFT relaxed the lowest few. The free molecule is the lowest of up to four conformers, with its chain extended.", "known_errors": "This kind of calculation missed our marks against measured monolayers, each of which was compared at its measured density, or else at the one with the lowest energy per molecule. For 33 layers the change of work function was off by 0.5 to 0.6 eV (69 to 87%, by the functional), mostly too negative, which is about as poor as guessing one value. Only 8 of those were measured from a clean face, and there rev-vdW-DF2 was off by 0.4 eV (56%). The tilts of 22 were off by 23° (109%), mostly too large. The thicknesses of 13 were off by 18%, and the densities of 18 by 19%, both mostly too small. The energies are unchecked. A second, harder search of 55 random layers found a packing over 0.1 eV lower for 3 of them, by up to 0.3 eV (16%). It moved their changes of work function, which depend strongly on the packing, by about 0.14 eV (12%) on average, and by up to 1.6 eV. Finer k-points moved 16 layers' energies by at most 0.02 eV (0.3% on average). The layer is a perfect crystal with at most three molecules in its cell, on a flat face. So small a cell can space the heads unevenly, which overstates a layer's crowding. A real layer has disordered chains, domains and pinholes, and may rebuild the face, as thiolates do on Cu, Ag and Au by binding adatoms. The search started from the stated form of the head, with acidic protons free to move, so another form may be lower. No barrier to forming the layer, or to its falling apart, was calculated. The energies leave out the entropy that a gas loses on binding, and any solvent, so they don't by themselves say which density forms. ", "face": {"name": "α-cristobalite SiO₂(101) with 4.9 single silanols per nm²", "made": "The slab was cut from the bulk crystal, with two sheets of tetrahedra. Its lowest layers are held at the bulk's places, and their cut bonds are capped with H. Its top was annealed with the learned potential PET-MAD-S 1.6, and r²SCAN+rVV10 then chose among several forms. It keeps the lattice constants of r²SCAN+rVV10, and was relaxed again in each layer's own cell."}, "molecule": {"formula": "C₆H₁₇NSi", "smiles": "CN(C)[Si](C)(C)CC", "R": "ethyl"}, "equation": "O–H* + R–SiMe₂(NMe₂) → O–SiMe₂R* + HNMe₂", "notation": "* marks what is on the face, and a negative energy is downhill from the clean face and the gas. A tilt is from the face's normal, and the thickness runs from the clean face's highest atom to each molecule's highest, both other than H, and is averaged over the cell's molecules. The change of work function is that of the vacuum level over the face, against that under the slab. It leaves out band bending.", "layers": [{"molecules_per_nm²": 2.45, "area_per_molecule_Å²": 40.8, "molecules_in_the_cell": 2, "k_points": "2×2", "energy_of_the_equation_per_molecule_eV": {"rev-vdW-DF2": -1.0, "r²SCAN+rVV10": -1.06, "optB88-vdW": -1.2, "BEEF-vdW": -1.07}, "energy_per_area_in_rev-vdW-DF2_eV_per_nm²": -2.5, "change_of_work_function_eV": {"rev-vdW-DF2": -0.82, "r²SCAN+rVV10": -0.81, "optB88-vdW": -0.82, "BEEF-vdW": -0.81}, "thickness_Å": 3.1, "each_molecule's_bonds_to_the_face_Å": ["Si–O 1.68", "Si–O 1.69"], "packings_relaxed_with_the_potential": 80, "DFT's_other_packings_above_it_eV_per_molecule": [0.02, 0.14]}], "structure_of_one_layer": {"molecules_per_nm²": 2.45, "cell_Å": [[7.455, -6.346, 0.0], [5.402, 6.346, 0.0], [0.0, 0.0, 36.0]], "atoms_Å": ["O 9.59 -2.07 2.33 held", "Si 10.32 -0.63 2.35 held", "H 10.81 -0.36 1.00 held", "O 9.27 0.52 2.77 held", "Si 5.98 -2.88 2.84 held", "H 5.46 -2.99 1.47 held", "O 7.45 -3.53 2.90 held", "O 6.11 -1.33 3.29 held", "Si 8.96 -3.16 3.35 held", "O 11.53 -0.60 3.41 held", "Si 9.10 1.71 3.87", "O 5.01 -3.67 3.90", "O 8.98 -2.50 4.83", "O 8.90 1.08 5.35", "O 7.78 -4.27 6.37", "Si 8.46 -2.79 6.34", "O 7.36 -1.66 6.77", "Si 9.57 1.21 6.83", "O 11.05 0.54 6.86", "O 4.35 -3.58 7.26", "Si 7.14 -5.38 7.38", "O 9.71 -2.68 7.37", "Si 7.24 -0.45 7.85", "O 8.62 0.42 7.89", "O 7.01 -4.82 8.91", "H 7.81 -4.60 9.40", "O 7.00 -0.99 9.37", "H 6.10 -1.31 9.57", "O 5.86 1.10 2.33 held", "Si 6.59 2.54 2.35 held", "H 7.08 2.81 1.00 held", "O 5.54 3.69 2.77 held", "Si 2.25 0.29 2.84 held", "H 1.73 0.18 1.47 held", "O 3.73 -0.36 2.90 held", "O 2.38 1.84 3.29 held", "Si 5.23 0.02 3.35 held", "O 7.81 2.58 3.41 held", "Si 5.38 4.89 3.87", "O 1.29 -0.49 3.90", "O 5.22 0.68 4.84", "O 5.22 4.27 5.37", "O 4.05 -1.10 6.37", "Si 4.72 0.38 6.36", "O 3.64 1.49 6.87", "Si 5.86 4.42 6.87", "O 7.34 3.75 6.97", "O 0.62 -0.37 7.31", "Si 3.47 -2.22 7.39", "O 5.99 0.49 7.38", "Si 3.50 2.75 7.90", "O 4.88 3.63 7.90", "O 3.62 -1.66 8.91", "O 3.17 2.30 9.42", "Si 3.10 -2.09 10.46", "C 4.62 -2.11 11.56", "C 2.31 -3.78 10.41", "C 1.90 -0.75 10.97", "C 1.39 -0.84 12.42", "H 5.11 -1.12 11.61", "H 4.34 -2.39 12.59", "H 5.35 -2.85 11.21", "H 1.42 -3.81 9.76", "H 2.00 -4.09 11.43", "H 3.02 -4.55 10.05", "H 2.41 0.21 10.80", "H 1.05 -0.76 10.26", "H 2.22 -0.78 13.14", "H 0.87 -1.80 12.60", "H 0.68 -0.04 12.66", "Si 2.96 3.20 10.84", "C 4.09 2.44 12.12", "C 1.17 3.04 11.39", "C 3.36 5.00 10.48", "C 2.97 5.98 11.59", "H 5.13 2.38 11.75", "H 4.10 3.04 13.05", "H 3.77 1.42 12.39", "H 0.50 3.55 10.68", "H 1.04 3.53 12.36", "H 0.86 1.99 11.52", "H 4.44 5.08 10.25", "H 2.84 5.29 9.55", "H 3.44 5.72 12.56", "H 1.88 6.00 11.74", "H 3.29 7.01 11.34"]}, "run_times": ["rev-vdW-DF2 relaxation of a molecule in VASP, with the learned potential PET-MAD-S choosing the steps, 4 runs (25 atoms): 238 to 501 s each on 32 vCPUs (AMD EPYC, Intel Xeon).", "single points of a molecule in VASP, in rev-vdW-DF2, optB88-vdW, BEEF-vdW (25 atoms): 520 s on 32 vCPUs (AMD EPYC).", "single points of a molecule in VASP, in r²SCAN+rVV10 (25 atoms): 345 s on 32 vCPUs (Intel Xeon).", "rev-vdW-DF2 relaxation of a molecule in VASP, with the learned potential PET-MAD-S choosing the steps (10 atoms): 458 s on 8 vCPUs (AMD EPYC).", "single points of a molecule in VASP, in rev-vdW-DF2, optB88-vdW, BEEF-vdW (10 atoms): 708 s on 8 vCPUs (AMD EPYC).", "single points of a molecule in VASP, in r²SCAN+rVV10 (10 atoms): 599 s on 8 vCPUs (AMD EPYC).", "search over packings with the learned potential PET-MAD-S and D3 (86 atoms): 510 s on 32 vCPUs (AMD EPYC).", "rev-vdW-DF2 relaxation in VASP, with the learned potential PET-MAD-S choosing the steps, 6 runs (56 to 86 atoms): 497 to 1,052 s each on 32 vCPUs (AMD EPYC, Intel Xeon).", "single points in VASP, in rev-vdW-DF2, optB88-vdW, BEEF-vdW, 2 runs (56 to 86 atoms): 604 to 1,016 s each on 32 vCPUs (AMD EPYC).", "single points in VASP, in r²SCAN+rVV10, 2 runs (56 to 86 atoms): 607 to 792 s each on 32 vCPUs (AMD EPYC).", "single points in VASP, in rev-vdW-DF2, with spin (86 atoms): 510 s on 32 vCPUs (AMD EPYC)."]}